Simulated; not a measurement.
{"formula": "Rb2Al2Si3S10", "space_group": "Fdd2", "property": "orbital make-up of the electronic states", "method": {"name": "r²SCAN+rVV10, with Löwdin's projections of the states", "program": "our DFT code", "known_error": "In our tests on 61 crystals, our DFT code and VASP agreed within 0.05 eV on a centre and 1 point on a share nine times in ten, but another choice of orbitals often changes a share by 10 to 60% of itself, and typically moves a centre by 0.1 eV, or by 0.3 for an early metal's d and 0.7 for a metal's p."}, "notes": ["Our DFT code projects the states on free atoms' orbitals, made orthogonal by Löwdin's method, and our own script averages over energy, so counts and shares are approximate.", "A shell's centre is the mean energy of the middle 80% of its filled states, over all its element's atoms, and its marks are the means around their 10% and 90% points. Its count includes its share of the bonds, so a formally empty shell has one too.", "Energies are from the valence-band top, and states are counted down to −17 eV. A shell may have gaps between its marks, so its centre is a mean and needn't be a level. Weight in a distant band can pull a mark far out, and the centre too.", "The shares of the highest filled and the lowest empty state are means over any states that are degenerate with them. Those within 0.3 eV can differ, since a flatter band nearby can outweigh that state.", "These states are calculated without spin–orbit coupling, which would split Rb 4p.", "The remaining notes are on the crystal's structure and ground state.", "The gap in r²SCAN+rVV10 is typically 20 to 30% too narrow, by our tests."], "caution": "Some of these results are doubtful; see the notes after them.", "values": {"filled_shells": {"Rb 4p": {"electrons_per_atom": 6.0, "centre_eV": -9.79, "lower_mark_eV": -9.8, "upper_mark_eV": -9.7}, "Al 3p": {"electrons_per_atom": 1.6, "centre_eV": null, "lower_mark_eV": null, "upper_mark_eV": -1.5}, "Si 3p": {"electrons_per_atom": 2.2, "centre_eV": null, "lower_mark_eV": null, "upper_mark_eV": -2.4}, "S 3p": {"electrons_per_atom": 4.7, "centre_eV": -2.11, "lower_mark_eV": -5.3, "upper_mark_eV": -0.4}}, "shares_within_0.3_eV_of_the_valence_band_top_percent": {"S 3p": 95, "Si 3p": 1, "Al 3p": 1, "the rest": 3}, "shares_within_0.3_eV_of_the_conduction_band_bottom_percent": {"S 3p": 28, "Si 3p": 17, "Al 3p": 10, "the rest": 46}, "shares_of_the_highest_filled_state_percent": {"S 3p": 97, "Al 3p": 1, "the rest": 3}, "shares_of_the_lowest_empty_state_percent": {"S 3p": 25, "Si 3p": 23, "Al 3p": 11, "the rest": 41}}, "structure": {"cell": {"a": 20.389, "b": 22.628, "c": 7.513}, "sites": [["Rb", "16b", 0.0529, 0.1852, 0], ["Al", "16b", 0.0418, 0.0878, 0.4865], ["Si", "8a", 0, 0, 0.8738], ["Si", "16b", 0.1037, 0.4648, 0.7494], ["S", "16b", 0.0514, 0.4327, 0.519], ["S", "16b", 0.0461, 0.1888, 0.4759], ["S", "16b", 0.0679, 0.4201, 0.9744], ["S", "16b", 0.0748, 0.0511, 0.7507], ["S", "16b", 0.1064, 0.0581, 0.261]], "relaxed_in": "r²SCAN+rVV10", "starting_structure": "a guess, made by putting other elements into another crystal's structure, and relaxing or resizing it with learned potentials"}, "ground_state": {"method": "r²SCAN+rVV10", "program": "our DFT code", "energy_above_hull_meV_per_atom": 22, "magnetic_order": "none"}, "notes_on_the_results": {"notes": ["Part of Al 3p lies far down, among the s bands, which pull its lower mark down to −12.9 eV, and can pull its centre too, which comes out at −6.09 eV, so neither is given as a value.", "Part of Si 3p lies far down, among the s bands, which pull its lower mark down to −12.5 eV, and can pull its centre too, which comes out at −6.44 eV, so neither is given as a value.", "The highest energy at which Rb 4p holds most of the states is −9.73 eV, and the next band begins 2.05 eV above that.", "The rest of the states lies in shells that aren't named, such as most elements' outer s, or in no orbital, as between the atoms. At the conduction-band bottom it is so large that the named shells are a poor description. Most metals' empty p shells aren't projected on, so their neighbours' counts and shares take in part of that weight."]}, "run_times": {"this_property": ["Our DFT code, r²SCAN+rVV10 single point with density of states (34 atoms, 4×4×4 k-mesh, 9×9×9 k-mesh for the density of states): 8.4 min on 16 vCPUs (Intel Xeon)."]}}